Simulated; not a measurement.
{"formula": "RuBr2F6", "space_group": "P-1", "property": "magnetic ground state among collinear orders", "method": {"name": "r²SCAN+rVV10", "program": "dft", "known_error": "On insulators without a U in our tests, it told rightly whether a magnet has a net moment or is an antiferromagnet in 124 of 135, missed measured ordered moments by 0.4 μB on average, and gave an order to 9 of 22 that really have none. Its competing phases and elements may have used any of our builds. Put on one zero, their energies agreed within 0.13 meV per atom in nine of ten, but about one magnetic run in fifty ended in another state."}, "notes": ["The moments are spins alone, and a site's is that within a sphere whose radius is about 0.4 of its atom's shortest bond. That holds only a third to three quarters of a 4d or 5d ion's spin.", "A label such as F1 counts that element's sites, in the structure's order.", "Without a U, the gap in r²SCAN+rVV10 of a compound with moments on an open d shell can be several times too narrow."], "caution": "Some of these results are doubtful; see the notes after them.", "values": {"magnetic_order": "antiferromagnetic", "kind_of_order_is_decided_in_this_method": true, "net_moment_μB_per_formula_unit": 0.0, "site_moments_μB": {"Ru": [1.57, -1.57], "F1": [0.14, -0.14], "F2": [0.11, -0.11], "F3": [0.08, -0.08], "F4": [0.13, -0.13], "F5": [0.15, -0.15], "F6": [0.09, -0.09]}, "list_of_orders": [{"order": "spins opposed in all of the Ru–Ru pairs at 4.74 Å, all at 4.87 Å, none at 5.17 Å and all at 5.32 Å", "energy_meV_per_magnetic_atom": -2.2}, {"order": "the ground state's order (spins opposed in all of the Ru–Ru pairs at 4.74 Å, all at 4.87 Å, all at 5.17 Å and none at 5.32 Å)", "energy_meV_per_magnetic_atom": -2.1}, {"order": "spins opposed in all of the Ru–Ru pairs at 4.74 Å, none at 4.87 Å, all at 5.17 Å and all at 5.32 Å", "energy_meV_per_magnetic_atom": -1.9}, {"order": "spins opposed in all of the Ru–Ru pairs at 4.74 Å, none at 4.87 Å, none at 5.17 Å and none at 5.32 Å", "energy_meV_per_magnetic_atom": -1.8}, {"order": "parallel spins", "energy_meV_per_magnetic_atom": 0}]}, "structure": {"cell": {"a": 5.324, "b": 7.451, "c": 7.787, "alpha": 77.94, "beta": 78.95, "gamma": 83.87}, "sites": [["Ru", "2i", 0.0769, 0.1987, 0.1824], ["Br", "2i", 0.4273, 0.5922, 0.2767], ["Br", "2i", 0.3916, 0.264, 0.5591], ["F", "2i", 0.0499, 0.6766, 0.018], ["F", "2i", 0.0609, 0.62, 0.6843], ["F", "2i", 0.2159, 0.0762, 0.3856], ["F", "2i", 0.2218, 0.9238, 0.7363], ["F", "2i", 0.2328, 0.0143, 0.0651], ["F", "2i", 0.3741, 0.3304, 0.1092]], "relaxed_in": "r²SCAN+rVV10", "starting_structure": "a guess, made by putting other elements into another crystal's structure, and relaxing or resizing it with learned potentials"}, "ground_state": {"method": "r²SCAN+rVV10", "program": "dft", "energy_above_hull_meV_per_atom": 0}, "notes_on_the_results": {"notes": ["By their coarse meshes of k-points, the list's energies can be several meV off.", "Spins are opposed in all of the Ru–Ru pairs at 4.74 Å and in all at 4.87 Å. The spins form alternating (010) layers, 2.9 to 4.4 Å apart.", "This is the lowest state found from 22 collinear starts. The list's distances and energies, per Ru, are from rougher runs with fewer k-points, on the structure relaxed from parallel spins. With the full k-points, and relaxed only where that promised a gain, this state lies 2.0 meV per Ru below parallel spins. Relaxing this order promised next to no gain, so its structure is the one to which the parallel start relaxed. The order that is lowest in the list has no final run to set against this one, so the pattern of the opposed spins is in doubt. The list leaves out further states, from −1.5 up.", "The ground state leaves out spin–orbit coupling, which is strong on Ru, and can change or remove the moments, and with them the order and any gap."]}}